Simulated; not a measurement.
{"formula": "Ag2AtF·H2O", "space_group": "P2_1", "property": "orbital make-up of the electronic states", "method": {"name": "r²SCAN+rVV10, with Löwdin's projections of the states", "program": "our DFT code", "known_error": "In our tests on 61 crystals, our DFT code and VASP agreed within 0.05 eV on a centre and 1 point on a share nine times in ten, but another choice of orbitals often changes a share by 10 to 60% of itself, and typically moves a centre by 0.1 eV, or by 0.3 for an early metal's d and 0.7 for a metal's p."}, "notes": ["Our DFT code projects the states on free atoms' orbitals, made orthogonal by Löwdin's method, and our own script averages over energy, so counts and shares are approximate.", "A shell's centre is the mean energy of the middle 80% of its filled states, over all its element's atoms, and its marks are the means around their 10% and 90% points. Its count includes its share of the bonds, so a formally empty shell has one too.", "What a shell has below the lowest energy that is counted, as in the 2s bands of N, O and F, is left out, so its count can be short.", "Energies are from the valence-band top, and states are counted down to −12 eV. A shell may have gaps between its marks, so its centre is a mean and needn't be a level. Weight in a distant band can pull a mark far out, and the centre too.", "The shares of the highest filled and the lowest empty state are means over any states that are degenerate with them. Those within 0.3 eV can differ, since a flatter band nearby can outweigh that state.", "These states are calculated without spin–orbit coupling, which would split At 6p, and could mix or swap the make-up of the band edges.", "The remaining notes are on the crystal's structure and ground state.", "Nearly all the compounds of At from which the hull is built are copies of like elements' compounds, so a missing competing phase is likelier than usual.", "Spin–orbit coupling, left out unless a result names it, is strong in At. In our r²SCAN tests it raised four astatides' formation energies by 0.2 eV per At atom, lowered KAtF₄'s by as much, and narrowed the astatides' gaps by up to 0.9 eV.", "The ground state's two gaps alone don't show whether spin–orbit coupling has inverted the bands.", "r²SCAN+rVV10 puts Cu's and Ag's filled d levels too high, so such a compound's gap is typically 0.6 to 1.1 eV too narrow, and can close.", "With spin–orbit coupling a gap in r²SCAN+rVV10 is usually too narrow, unless the bands are inverted, so it needn't be nearer the real one than the gap without."], "caution": "Some of these results are doubtful; see the notes after them.", "structure": {"cell": {"a": 4.716, "b": 7.906, "c": 6.086, "beta": 96.77}, "sites": [["Ag", "2a", -0.0144, 0, 0.2108], ["Ag", "2a", 0.0708, 0.1328, 0.7944], ["O", "2a", 0.2494, 0.4807, 0.4775], ["H", "2a", 0.2886, 0.3582, 0.4612], ["H", "2a", 0.434, 0.5436, 0.4974], ["At", "2a", 0.3529, 0.8044, -0.0304], ["F", "2a", 0.2969, 0.1575, 0.4748]], "relaxed_in": "r²SCAN+rVV10", "starting_structure": "a guess, made by putting other elements into another crystal's structure, with its cell estimated from like compounds, by learned potentials and a fit to DFT's volumes"}, "values": {"filled_shells": {"Ag 4d": {"electrons_per_atom": 9.9, "centre_eV": -2.88, "lower_mark_eV": -4.3, "upper_mark_eV": -1.4}, "O 2p": {"electrons_per_atom": 5.1, "centre_eV": -5.24, "lower_mark_eV": -8.7, "upper_mark_eV": -1.9}, "H 1s": {"electrons_per_atom": 0.3, "centre_eV": -8.22, "lower_mark_eV": -8.9, "upper_mark_eV": -5.5}, "At 6p": {"electrons_per_atom": 5.3, "centre_eV": -2.42, "lower_mark_eV": -4.6, "upper_mark_eV": -0.5}, "F 2p": {"electrons_per_atom": 5.7, "centre_eV": -3.89, "lower_mark_eV": -5.5, "upper_mark_eV": -2.0}}, "shares_within_0.3_eV_of_the_valence_band_top_percent": {"At 6p": 59, "Ag 4d": 33, "O 2p": 4, "F 2p": 2, "the rest": 2}, "shares_within_0.3_eV_of_the_conduction_band_bottom_percent": {"At 6p": 21, "Ag 4d": 6, "H 1s": 1, "O 2p": 1, "F 2p": 1, "the rest": 70}, "shares_of_the_highest_filled_state_percent": {"At 6p": 65, "Ag 4d": 29, "O 2p": 4, "F 2p": 1, "the rest": 1}, "shares_of_the_lowest_empty_state_percent": {"At 6p": 18, "Ag 4d": 6, "H 1s": 1, "O 2p": 1, "the rest": 73}}, "ground_state": {"method": "r²SCAN+rVV10", "program": "our DFT code", "energy_above_hull_meV_per_atom": 0, "magnetic_order": "none"}, "notes_on_the_results": {"notes": ["The rest of the states lies in shells that aren't named, such as most elements' outer s, or in no orbital, as between the atoms. At the conduction-band bottom it is so large that the named shells are a poor description. Most metals' empty p shells aren't projected on, so their neighbours' counts and shares take in part of that weight.", "The remaining notes are on the crystal's structure and ground state.", "The crystal's relaxation moved far from the starting structure.", "The crystal's strongest bonds, judged by their lengths, formed layers before its relaxation, and now form a three-dimensional network."]}, "run_times": {"this_property": ["Our DFT code, r²SCAN+rVV10 single point with density of states (14 atoms, 120 k-points, 756-point k-mesh for the density of states): 94 s on 16 vCPUs (Intel Xeon)."]}}